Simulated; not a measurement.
{"material": "P-3m1 Ge₂Sb₂Te₅(0001) on Pnma Cd₂GeAs₄(100)", "family": "junctions of semiconductors and insulators", "design": {"substrate": "Cd2GeAs4", "film": "Ge2Sb2Te5", "fit": 1}, "method": "One abrupt interface between two stoichiometric slabs in vacuum, at 0 K, with the film strained to the substrate. Indices are on the axes of each space group's standard setting. Each crystal was relaxed beforehand in r²SCAN+rVV10 in VASP. The learned potential PET-MAD ranked its faces and endings, and with D3 chose the arrangement, and but for magnetic metals and some other magnets set the film's thinning and inner displacements and each slab's far face, which DFT holds as they are. r²SCAN+rVV10 in our DFT code (PAW, 480 eV, dipole correction) relaxed up to 6 Å on each side of the interface, and the same atoms of each slab alone, for up to three pairs of endings. The values are those of the pair with the highest work of separation less the cost of its two cuts, which is the potential's less what the bare slabs gain in DFT. Band edges are those of the unstrained bulk crystals in HSE06, plus any spin–orbit shift, lined up by the atoms' potentials in each slab's middle, and followed to the interface along any field there. The spin–orbit shifts of Ge₂Sb₂Te₅ are HSE06's own, on that build. They're how far the whole zone's edges move, against the mean potential, when the coupling is turned on. The spin–orbit shifts of Cd₂GeAs₄ are from r²SCAN in VASP.", "check_against_measurements": {"summary": "The valence offsets were compared with published measurements on 103 pairs, whatever face was measured, and the conduction offsets on 40, many of them derived from measured gaps. They were 0.91 and 0.93 eV off (root mean square). Half of the valence offsets were within 0.38 eV, but 19 missed by over 1 eV, and the worst by 3.9 eV. Sorted afterwards, those with a face that is said to be made neutral by a partly filled plane, or with a warning of a field, did no better than predicting no change, and those with a gap of over 6 eV were about 1.2 eV off. The work and the dipole are unchecked. About a fifth of the library was added after this comparison: most of its magnets, ordered alloys and semimetals, every crystal of over 24 atoms, and those with Pr, Nd or a noble gas.", "properties": {"valence offset": {"bar": "missed, with a mean error in a change of 0.92 eV, against a bar of 0.35 and 1.76 for predicting no change", "least_change_taken_as_resolved": "0.95 eV"}, "conduction offset": {"bar": "missed, with a mean error in a change of 0.70 eV, against a bar of 0.35 and 1.42 for predicting no change", "least_change_taken_as_resolved": "0.95 eV"}}}, "warnings": ["Only those faces of Cd₂GeAs₄ that have small cells were tried, so it may have one of lower energy.", "Ge₂Sb₂Te₅ is a small ordered cell, which stands for a crystal whose mixed atoms are usually disordered. Its gap and band edges may differ from a random one's by a few tenths of an eV.", "Nothing tests how far the two crystals would react in time, or whether this interface could be grown. Other faces, endings or oxygen contents can give very different values."], "caution": "Some of these results are doubtful; see the notes after them.", "substrate": {"formula": "Cd2GeAs4", "space_group": "Pnma", "lattice_lengths_A": [7.23, 7.416, 12.73], "face": "(100)", "cells_in_the_ending": 1, "outer_planes_before_relaxing": "Cd₂GeAs₂, As₂ at 0.5 Å, GeAs₂ at 1.2 Å, Cd₂As₂ at 1.5 Å", "on_the_relaxed_bare_face": "each element's outermost atom lies at a depth of 0.0 Å for As, 0.3 Å for Ge and 1.0 Å for Cd", "hse06_gap_eV": 0.73, "r2scan_rvv10_gap_without_spin_orbit_coupling_eV": 0.57, "spin_orbit_coupling_included": true, "bare_ionisation_energy_eV": 5.1, "bare_electron_affinity_eV": 4.37}, "film": {"formula": "Ge2Sb2Te5", "space_group": "P-3m1", "lattice_lengths_A": [4.243, 4.243, 17.33], "face": "(0001)", "cells_in_the_ending": 1, "outer_planes_before_relaxing": "Te, Sb at 1.7 Å", "on_the_relaxed_bare_face": "each element's outermost atom lies at a depth of 0.0 Å for Te, 1.7 Å for Sb and 5.4 Å for Ge", "note": "The lattice lengths are the unstrained crystal's, and the bare levels the strained film's.", "hse06_gap_eV": 0.3, "r2scan_rvv10_gap_without_spin_orbit_coupling_eV": 0.37, "spin_orbit_coupling_included": true, "bare_ionisation_energy_eV": 4.66, "bare_electron_affinity_eV": 4.36}, "fit": "6 cells of Ge₂Sb₂Te₅(0001) on 1 of Cd₂GeAs₄(100), with [1-100] along [010], in 94.4 Å² and 206 atoms; the film is strained by +0.9% and +0.0% in the plane and −0.3% along its normal", "values": {"valence_offset_eV": -0.14, "conduction_offset_eV": -0.57, "work_of_separation_J_per_m2": 0.36, "shortest_distance_across_A": 2.69, "interface_dipole_eV": -0.58, "alignment": "between types I and II, as the two valence edges are nearly level"}, "standard_errors": {"valence_offset_eV": 0.2, "conduction_offset_eV": 0.2, "interface_dipole_eV": 0.2}, "definitions": {"valence_offset_eV": "The film's valence edge less the substrate's.", "conduction_offset_eV": "The film's conduction edge less the substrate's.", "work_of_separation_J_per_m2": "The energy to part the interface into two relaxed slabs, with the film still strained.", "shortest_distance_across_A": "The shortest distance between an atom of the substrate and one of the film.", "interface_dipole_eV": "How far joining raises the film's levels against the substrate's, from where a common vacuum level puts them.", "standard_errors": "Rough allowances for tied endings, a field in a slab, charge in r²SCAN's bands or a semimetal's gap on the k-mesh. They aren't statistical, and leave out the method's own error."}, "search": ["the learned potential PET-MAD, with D3's dispersion, relaxed 32 placings, and has a work of separation of 0.43 J/m² for this one", "Cd₂GeAs₄ ends, before relaxing and in one cell of its face, in Cd₂GeAs₂, As₂ at 0.5 Å, GeAs₂ at 1.2 Å, Cd₂As₂ at 1.5 Å", "Ge₂Sb₂Te₅ ends, before relaxing and in one cell of its face, in Te, Sb at 1.7 Å"], "other_endings": [], "bonding": "shortest distance across 2.69 Å (Te–As, the film's atom first); contacts within 1.17 times their covalent radii and 0.7 Å of both atoms' shortest: Te–As 1.1 per nm² at 2.69 Å, Te–Ge 1.1 per nm² at 2.78 Å, Te–Cd 2.1 per nm² at 3.12–3.28 Å", "structure": {"cell_A": [[7.416, 0.0, 0.0], [0.0, 12.73, 0.0], [0.0, 0.0, 71.68]], "symbols": "As As Cd Cd Ge As As As As Ge Cd Cd As As As As Cd Cd Ge As As As As Ge Cd Cd As As As As Cd Cd Ge As As As As Ge Cd Cd As As As As Cd Cd Ge As As As As Ge Cd Cd As As As As Cd Cd Ge As As As As Ge Cd Cd As As As As Cd Cd Ge As As As As Ge Cd Cd As As As As Cd Cd Ge As As As As Ge Cd Cd As As Te Sb Te Ge Te Ge Te Sb Te Te Sb Te Ge Te Ge Te Sb Te Te Sb Te Ge Te Ge Te Sb Te Te Sb Te Ge Te Ge Te Sb Te Te Sb Te Ge Te Ge Te Sb Te Te Sb Te Ge Te Ge Te Sb Te Te Sb Te Ge Te Ge Te Sb Te Te Sb Te Ge Te Ge Te Sb Te Te Sb Te Ge Te Ge Te Sb Te Te Sb Te Ge Te Ge Te Sb Te Te Sb Te Ge Te Ge Te Sb Te Te Sb Te Ge Te Ge Te Sb Te", "substrate_atoms": 98, "positions_from_the_learned_potential_A": [[1.86, 5.37, 7.4], [1.85, 12.38, 7.11], [0.33, 1.64, 8.01], [3.38, 1.64, 8.02], [5.56, 5.44, 7.29], [3.79, 8.62, 7.72], [7.34, 8.62, 7.72], [3.71, 4.21, 8.48], [7.41, 4.22, 8.48], [1.86, 7.5, 8.69], [0.1, 11.1, 8.75], [3.6, 11.1, 8.76], [5.57, 0.37, 8.89], [5.56, 7.47, 8.91], [1.85, 0.99, 10.97], [1.86, 6.88, 11.07], [0.18, 4.73, 11.06], [3.53, 4.73, 11.06], [5.56, 1.03, 11.2], [3.79, 10.51, 11.42], [7.33, 10.51, 11.43], [3.61, 2.23, 12.09], [0.1, 2.23, 12.09], [1.85, 11.68, 12.34], [7.23, 8.02, 12.43], [3.9, 8.02, 12.43], [5.56, 5.85, 12.44], [5.56, 11.75, 12.59], [1.85, 5.38, 14.55], [1.85, 12.22, 14.7], [0.19, 1.66, 14.71], [3.52, 1.66, 14.71], [5.56, 5.31, 14.8], [3.81, 8.59, 15.05], [7.32, 8.59, 15.05], [3.61, 4.14, 15.7], [0.1, 4.14, 15.7], [1.85, 7.42, 15.95], [7.23, 11.07, 16.04], [3.9, 11.07, 16.04], [5.56, 0.51, 16.05], [5.56, 7.35, 16.21], [1.85, 0.98, 18.16], [1.85, 6.88, 18.32], [0.19, 4.71, 18.33], [3.52, 4.71, 18.33], [5.56, 1.05, 18.42], [3.81, 10.5, 18.67], [7.32, 10.5, 18.67], [3.61, 2.23, 19.32], [0.1, 2.23, 19.32], [1.85, 11.68, 19.57], [7.23, 8.02, 19.66], [3.9, 8.02, 19.66], [5.56, 5.85, 19.67], [5.56, 11.75, 19.82], [1.85, 5.38, 21.78], [1.85, 12.22, 21.93], [0.19, 1.66, 21.94], [3.52, 1.66, 21.94], [5.56, 5.31, 22.03], [3.81, 8.59, 22.28], [7.32, 8.59, 22.28], [3.61, 4.14, 22.93], [0.1, 4.14, 22.93], [1.85, 7.42, 23.18], [7.23, 11.07, 23.27], [3.9, 11.07, 23.27], [5.56, 0.51, 23.28], [5.56, 7.35, 23.44], [1.85, 0.98, 25.39], [1.85, 6.88, 25.55], [0.19, 4.71, 25.56], [3.52, 4.71, 25.56], [5.56, 1.05, 25.65], [3.81, 10.5, 25.9], [7.32, 10.5, 25.9], [3.62, 2.23, 26.54], [0.08, 2.23, 26.54], [1.85, 11.7, 26.77], [7.23, 8.02, 26.86], [3.89, 8.02, 26.86], [5.56, 5.85, 26.87], [5.56, 11.75, 27.05], [1.87, 5.04, 29.04], [1.85, 12.32, 29.1], [0.07, 1.64, 29.18], [3.65, 1.62, 29.17], [5.56, 5.15, 29.21], [3.78, 8.52, 29.5], [7.35, 8.48, 29.5], [3.7, 4.02, 30.31], [0.03, 4.04, 30.31], [1.87, 7.2, 30.22], [0.03, 10.9, 30.56], [3.67, 10.93, 30.59], [5.58, 0.08, 30.54], [5.55, 7.21, 30.57], [0.67, 0.82, 64.57], [6.84, 11.44, 62.87], [1.89, 11.43, 60.87], [0.64, 0.83, 59.21], [6.83, 11.43, 57.5], [1.88, 11.43, 55.79], [0.64, 0.82, 54.13], [6.82, 11.44, 52.11], [1.87, 11.43, 50.41], [0.66, 0.82, 47.31], [6.83, 11.43, 45.62], [1.88, 11.43, 43.59], [0.64, 0.83, 41.94], [6.83, 11.43, 40.22], [1.88, 11.43, 38.51], [0.7, 0.82, 36.86], [6.72, 11.43, 34.87], [1.86, 11.38, 32.96], [0.67, 5.06, 64.57], [6.84, 2.95, 62.87], [1.89, 2.94, 60.87], [0.64, 5.07, 59.21], [6.83, 2.94, 57.5], [1.88, 2.95, 55.79], [0.64, 5.06, 54.13], [6.82, 2.95, 52.11], [1.87, 2.94, 50.41], [0.66, 5.06, 47.31], [6.83, 2.94, 45.62], [1.88, 2.94, 43.59], [0.64, 5.07, 41.94], [6.83, 2.94, 40.22], [1.88, 2.95, 38.51], [0.6, 5.05, 36.82], [6.92, 3.04, 34.91], [1.85, 2.95, 33.15], [4.38, 2.94, 64.57], [3.13, 0.83, 62.87], [5.6, 0.82, 60.87], [4.35, 2.95, 59.21], [3.12, 0.82, 57.5], [5.59, 0.83, 55.79], [4.35, 2.94, 54.13], [3.11, 0.83, 52.11], [5.58, 0.82, 50.41], [4.36, 2.94, 47.31], [3.12, 0.82, 45.62], [5.59, 0.82, 43.59], [4.35, 2.95, 41.94], [3.12, 0.82, 40.22], [5.59, 0.83, 38.51], [4.28, 2.93, 36.79], [3.02, 0.87, 34.84], [5.56, 0.88, 33.06], [0.67, 9.31, 64.57], [6.84, 7.19, 62.87], [1.89, 7.19, 60.87], [0.64, 9.31, 59.21], [6.83, 7.19, 57.5], [1.88, 7.19, 55.79], [0.64, 9.31, 54.13], [6.82, 7.19, 52.11], [1.87, 7.19, 50.41], [0.66, 9.31, 47.31], [6.83, 7.19, 45.62], [1.88, 7.19, 43.59], [0.64, 9.31, 41.94], [6.83, 7.19, 40.22], [1.88, 7.19, 38.51], [0.62, 9.36, 36.81], [6.77, 7.18, 34.85], [1.87, 7.11, 32.95], [4.38, 7.19, 64.57], [3.13, 5.07, 62.87], [5.6, 5.07, 60.87], [4.35, 7.19, 59.21], [3.12, 5.06, 57.5], [5.59, 5.07, 55.79], [4.35, 7.19, 54.13], [3.11, 5.07, 52.11], [5.58, 5.07, 50.41], [4.36, 7.18, 47.31], [3.12, 5.07, 45.62], [5.59, 5.07, 43.59], [4.35, 7.19, 41.94], [3.12, 5.06, 40.22], [5.59, 5.07, 38.51], [4.39, 7.21, 36.78], [3.18, 5.01, 34.83], [5.59, 5.02, 33.2], [4.38, 11.43, 64.57], [3.13, 9.31, 62.87], [5.6, 9.31, 60.87], [4.35, 11.43, 59.21], [3.12, 9.31, 57.5], [5.59, 9.31, 55.79], [4.35, 11.43, 54.13], [3.11, 9.32, 52.11], [5.58, 9.31, 50.41], [4.36, 11.43, 47.31], [3.12, 9.31, 45.62], [5.59, 9.31, 43.59], [4.35, 11.43, 41.94], [3.12, 9.31, 40.22], [5.59, 9.31, 38.51], [4.35, 11.37, 36.77], [3.07, 9.3, 34.82], [5.57, 9.38, 33.16]], "relaxed_positions_A": [[1.86, 5.37, 7.4], [1.85, 12.38, 7.11], [0.33, 1.64, 8.01], [3.38, 1.64, 8.02], [5.56, 5.44, 7.29], [3.79, 8.62, 7.72], [7.34, 8.62, 7.72], [3.71, 4.21, 8.48], [7.41, 4.22, 8.48], [1.86, 7.5, 8.69], [0.1, 11.1, 8.75], [3.6, 11.1, 8.76], [5.57, 0.37, 8.89], [5.56, 7.47, 8.91], [1.85, 0.99, 10.97], [1.86, 6.88, 11.07], [0.18, 4.73, 11.06], [3.53, 4.73, 11.06], [5.56, 1.03, 11.2], [3.79, 10.51, 11.42], [7.33, 10.51, 11.43], [3.61, 2.23, 12.09], [0.1, 2.23, 12.09], [1.85, 11.68, 12.34], [7.23, 8.02, 12.43], [3.9, 8.02, 12.43], [5.56, 5.85, 12.44], [5.56, 11.75, 12.59], [1.85, 5.38, 14.55], [1.85, 12.22, 14.7], [0.19, 1.66, 14.71], [3.52, 1.66, 14.71], [5.56, 5.31, 14.8], [3.81, 8.59, 15.05], [7.32, 8.59, 15.05], [3.61, 4.14, 15.7], [0.1, 4.14, 15.7], [1.85, 7.42, 15.95], [7.23, 11.07, 16.04], [3.9, 11.07, 16.04], [5.56, 0.51, 16.05], [5.56, 7.35, 16.21], [1.85, 0.98, 18.16], [1.85, 6.88, 18.32], [0.19, 4.71, 18.33], [3.52, 4.71, 18.33], [5.56, 1.05, 18.42], [3.81, 10.5, 18.67], [7.32, 10.5, 18.67], [3.61, 2.23, 19.32], [0.1, 2.23, 19.32], [1.85, 11.68, 19.57], [7.23, 8.02, 19.66], [3.9, 8.02, 19.66], [5.56, 5.85, 19.67], [5.56, 11.75, 19.82], [1.85, 5.38, 21.78], [1.85, 12.22, 21.93], [0.19, 1.66, 21.94], [3.52, 1.66, 21.94], [5.56, 5.31, 22.03], [3.81, 8.59, 22.28], [7.32, 8.59, 22.28], [3.61, 4.14, 22.93], [0.1, 4.14, 22.93], [1.85, 7.42, 23.18], [7.23, 11.07, 23.27], [3.9, 11.07, 23.27], [5.56, 0.51, 23.28], [5.56, 7.35, 23.44], [1.85, 0.98, 25.39], [1.85, 6.88, 25.55], [0.19, 4.71, 25.56], [3.52, 4.71, 25.56], [5.56, 1.05, 25.65], [3.81, 10.5, 25.9], [7.32, 10.5, 25.9], [3.61, 2.22, 26.54], [0.1, 2.22, 26.55], [1.85, 11.69, 26.79], [7.19, 8.01, 26.83], [3.93, 8.01, 26.82], [5.56, 5.81, 26.91], [5.56, 11.74, 27.05], [1.85, 5.01, 29.03], [1.85, 12.33, 29.12], [0.07, 1.65, 29.18], [3.64, 1.65, 29.17], [5.55, 5.13, 29.25], [3.76, 8.49, 29.48], [7.33, 8.47, 29.48], [3.66, 4.02, 30.34], [0.04, 4.03, 30.35], [1.85, 7.18, 30.24], [-0.02, 10.9, 30.43], [3.68, 10.91, 30.52], [5.54, 0.07, 30.52], [5.53, 7.23, 30.59], [0.67, 0.84, 64.62], [6.84, 11.45, 62.93], [1.89, 11.45, 60.92], [0.64, 0.84, 59.27], [6.83, 11.45, 57.55], [1.88, 11.45, 55.84], [0.65, 0.84, 54.19], [6.82, 11.46, 52.16], [1.87, 11.45, 50.47], [0.66, 0.84, 47.37], [6.83, 11.45, 45.67], [1.88, 11.45, 43.65], [0.64, 0.84, 41.99], [6.83, 11.45, 40.28], [1.88, 11.45, 38.57], [0.69, 0.84, 36.93], [6.73, 11.43, 34.94], [1.9, 11.4, 33.04], [0.67, 5.08, 64.62], [6.84, 2.97, 62.93], [1.89, 2.96, 60.92], [0.64, 5.09, 59.27], [6.83, 2.96, 57.55], [1.88, 2.96, 55.84], [0.65, 5.08, 54.19], [6.82, 2.97, 52.16], [1.87, 2.96, 50.47], [0.66, 5.08, 47.37], [6.83, 2.96, 45.67], [1.88, 2.96, 43.65], [0.64, 5.09, 41.99], [6.83, 2.96, 40.28], [1.88, 2.96, 38.57], [0.63, 5.1, 36.92], [6.9, 3.01, 34.96], [1.86, 2.97, 33.21], [4.38, 2.96, 64.62], [3.14, 0.85, 62.93], [5.6, 0.84, 60.92], [4.35, 2.96, 59.27], [3.12, 0.84, 57.55], [5.59, 0.84, 55.84], [4.35, 2.96, 54.19], [3.11, 0.85, 52.16], [5.58, 0.84, 50.47], [4.37, 2.96, 47.37], [3.12, 0.84, 45.67], [5.59, 0.84, 43.65], [4.35, 2.96, 41.99], [3.12, 0.84, 40.28], [5.59, 0.84, 38.57], [4.31, 2.94, 36.88], [3.07, 0.89, 34.86], [5.58, 0.88, 33.09], [0.67, 9.32, 64.62], [6.84, 7.21, 62.93], [1.89, 7.21, 60.92], [0.64, 9.33, 59.27], [6.83, 7.2, 57.55], [1.88, 7.21, 55.84], [0.65, 9.32, 54.19], [6.82, 7.21, 52.16], [1.87, 7.2, 50.47], [0.66, 9.32, 47.37], [6.83, 7.21, 45.67], [1.88, 7.2, 43.65], [0.64, 9.33, 41.99], [6.83, 7.2, 40.28], [1.88, 7.21, 38.57], [0.66, 9.36, 36.89], [6.8, 7.18, 34.91], [1.87, 7.13, 33.02], [4.38, 7.2, 64.62], [3.14, 5.09, 62.93], [5.6, 5.08, 60.92], [4.35, 7.21, 59.27], [3.12, 5.08, 57.55], [5.59, 5.09, 55.84], [4.35, 7.2, 54.19], [3.11, 5.09, 52.16], [5.58, 5.08, 50.47], [4.37, 7.2, 47.37], [3.12, 5.08, 45.67], [5.59, 5.08, 43.65], [4.35, 7.21, 41.99], [3.12, 5.08, 40.28], [5.59, 5.09, 38.57], [4.37, 7.23, 36.88], [3.17, 5.05, 34.89], [5.61, 5.04, 33.26], [4.38, 11.45, 64.62], [3.14, 9.33, 62.93], [5.6, 9.33, 60.92], [4.35, 11.45, 59.27], [3.12, 9.33, 57.55], [5.59, 9.33, 55.84], [4.35, 11.45, 54.19], [3.11, 9.33, 52.16], [5.58, 9.33, 50.47], [4.37, 11.45, 47.37], [3.12, 9.33, 45.67], [5.59, 9.33, 43.65], [4.35, 11.45, 41.99], [3.12, 9.33, 40.28], [5.59, 9.33, 38.57], [4.37, 11.42, 36.85], [3.08, 9.33, 34.86], [5.59, 9.37, 33.22]], "largest_force_eV_per_A": 0.022}, "notes_on_the_results": {"warnings": ["The slab of Cd₂GeAs₄ carries a field, by which its levels are put 0.17 eV lower at the interface than in its middle. The values are less sure for that.", "Alone, the slab of Cd₂GeAs₄ has states deep in its gap, as a face that isn't fully reconstructed does. Its bare levels, the dipole and the work may therefore be far from a real surface's, and so may the line-up where the crystals hardly bond.", "Spin–orbit coupling may close or invert Ge₂Sb₂Te₅'s gap, so its edges may be out by a few tenths of an eV.", "In r²SCAN's narrower gaps the two crystals' bands overlap, so charge that passes between them may make the offsets too small.", "The comparison with measurements had no search of the whole zone, and took every spin–orbit shift from r²SCAN, so it doesn't test how the edges of Cd₂GeAs₄ and Ge₂Sb₂Te₅ are found here."]}, "run_times": ["structure search with the learned potential PET-MAD and D3 (206 atoms): 367 s on 16 vCPUs (AMD EPYC).", "r²SCAN+rVV10 potentials and edges of a bulk crystal in our DFT code, 2 runs (9 to 28 atoms): 9 to 20 s each on 16 vCPUs (AMD EPYC).", "HSE06 band edges of a bulk crystal in our DFT code (28 atoms): 53 s on 60 vCPUs (AMD EPYC).", "HSE06 band edges of a bulk crystal in our DFT code (9 atoms): 17 s on 16 vCPUs (AMD EPYC).", "r²SCAN+rVV10 relaxation of a slab in our DFT code, 3 runs (98 to 206 atoms): 72 to 1,563 s each on 16 vCPUs (AMD EPYC, Intel Xeon).", "r²SCAN+rVV10 single point of a slab in our DFT code (206 atoms): 397 s on 60 vCPUs (Intel Xeon).", "r²SCAN+rVV10 single point of a slab in our DFT code, 2 runs (98 to 108 atoms): 118 to 223 s each on 16 vCPUs (AMD EPYC, Intel Xeon).", "HSE06 band edges of Cd₂GeAs₄, at listed points and over the zone, in our DFT code (28 atoms): 30 s on 16 vCPUs (AMD EPYC).", "HSE06 band edges of Ge₂Sb₂Te₅, at listed points and over the zone, in our DFT code (9 atoms): 21 s on 16 vCPUs (Intel Xeon).", "HSE06 band edges of Ge₂Sb₂Te₅ over the zone, without and with spin–orbit coupling, each started from r²SCAN, in our DFT code (9 atoms): 351 s on 16 vCPUs (Intel Xeon)."]}